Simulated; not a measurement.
{"material": "epitaxial ZrO₂ on Si(001)", "what": "A dielectric film's permittivity, and the inverse capacitance of its ideal interface, calculated in r²SCAN+rVV10", "check_against_measurements": "Neither the interface capacitance nor the permittivity was checked against measurements on such a channel. On six capacitors the same method's interface capacitance failed its check, doing worse than guessing. So it is only this model interface's, and shouldn't be taken for a real device's.", "starting_cell": "A slab has 21 Å of the channel, at r²SCAN's lattice from VASP, under 15 Å of the insulator, in a cell of 59 Å² with vacuum on both sides. Hydrogen closes the channel's back, and one of its deep planes is held. The film's crystal is of the P2₁/c type, strained in the plane by +4.2% and +2.3%. The film is neutral, with half a layer of O on each face. Four more O atoms at the interface take just the electrons of the channel's cut bonds, and two and six were tried too. The learned potential PET-MAD annealed each such interface from 1800 K at 24 random shifts, and its lowest went on to r²SCAN. r²SCAN in our DFT code (PAW, 500 eV) relaxed 9 slabs, to 0.04 eV/Å. Of those, 7 had under 0.3 eV of gap on the k-mesh, and so were put aside. The lowest sound one is kept, and none with 4 or 6 added O was sound. The runs that made it aren't among those below.", "relaxation": "r²SCAN+rVV10 in our DFT code relaxed that cell again, to 0.01 eV/Å, on r²SCAN's lattice, at which it leaves the channel in slight tension (about 0.6% in Ge), with no spin and with only its lowest 3 Å held. No atom moved more than 0.23 Å. It wasn't searched for unstable modes.", "warnings": ["The channel is only about 2 to 3 nm thick, so it is a quantum well and not a wafer's inversion layer. The inverse capacitance includes the carriers' depth in it, and so depends on its thickness, on their sign and density, and on whether the interface holds them. In many such cells they spread through the whole well.", "The k-mesh is too coarse to resolve the subbands away from Γ, or any other valleys, and there is no spin–orbit coupling. Neither effect was tested."], "definitions": "The permittivity is along the film's normal. For a film of thickness t, 1/C per area is t/(ε ε₀) plus this one interface's inverse capacitance, and a capacitor's other interface adds its own. t counts from an arbitrary plane between the two sides, at the height 28.11 Å in the structure below, and each Å by which that plane is moved into the film adds 11.29/ε m²/F. A negative value only means that the film acts thinner than t. The added oxide thickness is the same quantity in Å of SiO₂. The channel's quantum capacitance is left out, and is a further term in series, which can be far larger.", "with_relaxed_ions": {"method": "r²SCAN+rVV10, on 4×4 k-points with 0.026 eV of Fermi–Dirac smearing. A charged sheet over the film draws in 3×10¹² holes per cm², and the values come from a straight line through the potential's change in the film. The ions relax in its field, at 0 K, with the film free along its normal and in shear but clamped in its plane. Constant forces cancel those that the first relaxation left. Electrons were tried first, with frozen ions, and gave no value.", "program": "Our DFT code (PAW, 500 eV)", "known_error": "The inverse capacitance depends on the model by several m²/F. Two of CaF₂ on Si(111), with 20 and 30 Å of Si, differ by 3.2. Four of SiO₂ on Si(001), with different bonding, were nearly 5 apart in a trial, which missed our bar of 2.9. The permittivity's error is unknown here. In thicker, unstrained crystalline films on metals it was a median of 4% from measurements, but four of five above 30 were 18 to 110% too high.", "warnings": ["Some of these results are doubtful; see the notes after them."], "why_null": "The film is too thin or uneven for one permittivity, which varies by 8% in its middle. Only 46% of the carriers are at Γ, where the channel has its band edge, so many probably lie in states of the interface.", "errors_from_the_lines_bend_and_any_leak_alone": {"permittivity": 2.0, "inverse_capacitance_m2_per_F": 0.3}, "static_permittivity": null, "inverse_interface_capacitance_m2_per_F": null, "added_oxide_thickness_A": null, "notes_on_the_results": {"warnings": ["The gate stack's results may be inaccurate because the permittivity varies by 8.0% near the middle of the film. Use a thicker film of one material."]}}, "with_frozen_ions": {"method": "r²SCAN+rVV10, on 4×4 k-points with 0.026 eV of Fermi–Dirac smearing. A charged sheet over the film draws in 3×10¹² holes per cm², and the values come from a straight line through the potential's change in the film. The ions are frozen. Electrons were tried first, with frozen ions, and gave no value.", "program": "Our DFT code (PAW, 500 eV)", "known_error": "The inverse capacitance depends on the model by several m²/F. Two of CaF₂ on Si(111), with 20 and 30 Å of Si, differ by 3.2. Four of SiO₂ on Si(001), with different bonding, were nearly 5 apart in a trial, which missed our bar of 2.9. The permittivity's error is unknown here. In thicker, unstrained crystalline films on metals it was 5% too high on average.", "warnings": ["Some of these results are doubtful; see the notes after them."], "why_null": "Only 47% of the carriers are at Γ, where the channel has its band edge, so many probably lie in states of the interface.", "errors_from_the_lines_bend_and_any_leak_alone": {"permittivity": 0.09, "inverse_capacitance_m2_per_F": 0.3}, "electronic_permittivity": 4.9, "inverse_interface_capacitance_m2_per_F": null, "added_oxide_thickness_A": null, "notes_on_the_results": {"warnings": ["The gate stack's results may be inaccurate because the permittivity varies by 1.8% near the middle of the film. Use a thicker film of one material."]}}, "structure": {"about": "As relaxed above.", "cell_in_the_plane_A": [[7.693, 0.0], [0.0, 7.693]], "symbols": "Si Si Si Si Si Si Si Si Si Si Si Si Si Si Si Si Si Si Si Si Si Si Si Si Si Si Si Si Si Si Si Si Si Si Si Si Si Si Si Si Si Si Si Si Si Si Si Si Si Si Si Si Si Si Si Si Si Si Si Si Si Si Si Si H H H H H H H H O O O O Zr Zr Zr Zr O O O O O O O O Zr Zr Zr Zr O O O O O O O O Zr Zr Zr Zr O O O O O O O O Zr Zr Zr Zr O O O O O O O O Zr Zr Zr Zr O O O O O O O O Zr Zr Zr Zr O O O O O O", "positions_A": "0.10 3.84 27.62; 7.46 7.47 27.56; 2.91 7.44 27.68; 3.32 3.69 27.93; 7.26 5.60 26.22; 7.23 1.85 26.46; 3.36 5.52 26.42; 3.25 1.79 26.51; 1.51 5.60 24.94; 1.42 1.78 25.03; 5.25 5.60 25.03; 5.24 1.73 25.18; 1.46 3.66 23.63; 1.46 7.56 23.65; 5.28 7.56 23.72; 5.26 3.64 23.74; 7.18 3.67 22.35; 7.20 7.54 22.34; 3.39 7.56 22.32; 3.39 3.66 22.31; 7.19 5.60 21.00; 7.20 1.76 20.97; 3.38 5.61 20.98; 3.38 1.76 20.93; 1.43 5.60 19.64; 1.44 1.76 19.61; 5.29 5.61 19.61; 5.30 1.76 19.59; 1.44 3.69 18.27; 1.44 7.52 18.27; 5.29 7.52 18.25; 5.29 3.69 18.25; 7.22 3.69 16.90; 7.22 7.52 16.89; 3.36 7.53 16.90; 3.36 3.69 16.90; 7.22 5.61 15.53; 7.21 1.76 15.54; 3.36 5.61 15.54; 3.36 1.76 15.55; 1.44 5.61 14.18; 1.44 1.76 14.18; 5.29 5.61 14.18; 5.29 1.76 14.19; 1.44 3.68 12.82; 1.44 7.53 12.82; 5.29 7.53 12.83; 5.29 3.68 12.83; 7.21 3.68 11.47; 7.21 7.53 11.47; 3.37 7.53 11.47; 3.37 3.68 11.47; 7.21 5.61 10.11; 7.21 1.76 10.11; 3.37 5.61 10.11; 3.37 1.76 10.11; 1.44 5.61 8.75; 1.44 1.76 8.75; 5.29 5.61 8.75; 5.29 1.76 8.75; 1.44 3.68 7.41; 1.44 7.53 7.41; 5.29 7.53 7.41; 5.29 3.68 7.41; 0.32 3.68 6.50; 2.57 3.68 6.50; 0.32 7.53 6.50; 2.57 7.53 6.50; 4.16 7.53 6.50; 6.42 7.53 6.50; 4.16 3.68 6.50; 6.42 3.68 6.50; 6.57 0.91 43.40; 0.39 6.27 43.40; 2.72 4.76 43.40; 4.23 2.42 43.40; 0.47 0.23 42.37; 4.92 0.83 42.37; 4.32 4.07 42.37; 1.07 4.67 42.37; 4.59 6.44 41.65; 6.39 4.40 41.65; 0.74 2.60 41.65; 2.55 0.55 41.65; 6.60 0.39 40.95; 4.76 2.39 40.95; 0.91 6.24 40.95; 2.75 4.23 40.95; 6.35 6.06 40.24; 6.78 2.64 40.23; 2.50 2.21 40.22; 2.93 6.49 40.23; 4.64 5.60 39.22; 0.78 1.75 39.22; 7.23 4.36 39.22; 3.40 0.50 39.22; 5.97 1.80 38.49; 7.19 6.86 38.49; 2.13 5.65 38.50; 3.34 3.01 38.49; 7.69 0.90 37.49; 3.86 4.76 37.49; 0.39 5.15 37.49; 4.24 1.28 37.48; 5.86 4.96 36.63; 0.19 3.15 36.69; 2.00 1.09 36.70; 4.03 6.96 36.64; 6.01 0.95 36.13; 2.18 4.82 36.14; 0.34 6.81 36.11; 4.19 2.98 36.15; 5.82 6.65 35.25; 6.18 3.18 35.31; 1.98 2.81 35.37; 2.35 7.00 35.30; 6.67 4.90 34.24; 0.24 2.27 34.37; 4.09 6.12 34.23; 2.95 1.06 34.41; 5.42 2.37 33.58; 6.62 7.41 33.53; 1.56 6.14 33.55; 2.78 3.59 33.63; 7.25 1.54 32.60; 3.26 5.30 32.53; 7.52 5.65 32.52; 3.62 1.86 32.65; 5.37 5.53 31.39; 7.35 3.63 31.79; 1.56 1.39 32.14; 3.57 -0.15 31.75; 5.52 1.62 31.12; 1.68 5.53 31.09; 7.44 7.39 31.19; 3.58 3.53 31.25; 5.33 7.38 30.41; 5.60 3.62 30.43; 1.53 3.68 29.89; 1.76 0.03 30.54; 6.31 7.36 28.71; 7.24 4.13 29.22; 3.56 7.44 29.23; 1.38 1.76 29.66; 1.29 7.24 28.29; 4.85 3.54 28.63"}, "run_times": ["r²SCAN+rVV10 relaxation of the stack in our DFT code (146 atoms): 250 s on 32 vCPUs (AMD EPYC).", "r²SCAN+rVV10 gating of the stack with frozen ions in our DFT code, 2 runs (146 atoms): 638 to 827 s each on 16 vCPUs (AMD EPYC).", "r²SCAN+rVV10 gating of the stack with relaxed ions in our DFT code (146 atoms): 1,607 s on 32 vCPUs (AMD EPYC)."]}